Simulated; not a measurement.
{"material": "amorphous Al₆₆Ta₁₄Si₁₃Sc₇ oxide", "family": "silicate, aluminate and oxynitride glasses", "design": {"Al": 66, "Mg": 0, "Sr": 0, "La": 0, "Y": 0, "Sc": 7, "Ta": 14, "Ti": 0, "nitrogen": 0}, "nominal_atomic_percent": {"Al": 24.4, "Ta": 5.18, "Si": 4.81, "Sc": 2.59, "O": 63.03}, "method": "One small cell of this glass, which a learned potential quenched from the melt. r²SCAN in the DFT code relaxed the atoms without spin, in a cell whose volume the potential had set, and HSE06 was run on the result. A gap lies between a cell's highest filled and lowest empty levels at Γ, so tail and defect states count. The formation energy is from the elements' crystals and O₂ and N₂ molecules, with no correction. The quench is many orders of magnitude faster than any real melt's, and the glass has no hydrogen or pores, so a deposited film may be denser or lighter. This composition may crystallise or unmix when it is really melted.", "check_against_measurements": "None of these values has been checked against measurements.", "atoms_in_the_cell": {"Al": 20, "O": 51, "Sc": 2, "Si": 4, "Ta": 4}, "shows_crystalline_order": false, "formation_energy_ev_per_atom": -3.103, "r2scan_gap_ev": 4.023, "hse06_gap_ev": 5.207, "relaxation": {"converged": true, "steps": 10, "energy_change_ev": -0.151, "largest_force_left_ev_per_angstrom": 0.051}, "structure_from_the_learned_potential": {"cubic_cell_side_angstrom": 10.042, "positions_angstrom": {"Al": [[1.556, 6.059, 6.256], [0.722, 6.133, 3.581], [8.932, 0.509, 1.482], [9.448, 3.995, 4.388], [6.988, 5.534, 6.28], [3.379, 6.201, 9.08], [4.882, 0.719, 6.783], [6.574, 2.246, 2.492], [2.936, 9.214, 9.072], [2.198, 3.494, 4.493], [2.667, 4.639, 1.544], [7.72, 0.401, 7.148], [7.801, 7.267, 3.749], [1.113, 7.239, 0.671], [2.731, 0.705, 4.505], [5.728, 7.858, 8.134], [0.119, 8.63, 5.484], [8.582, 5.293, 1.219], [2.437, 8.168, 3.646], [2.465, 1.756, 7.349]], "O": [[9.085, 0.162, 5.671], [8.22, 9.193, 0.722], [8.125, 3.875, 5.464], [0.031, 2.387, 4.162], [6.783, 6.086, 4.579], [9.316, 5.102, 2.951], [6.009, 4.03, 6.27], [3.103, 0.105, 7.588], [7.77, 6.947, 1.979], [0.479, 7.417, 6.902], [0.778, 4.689, 5.32], [8.435, 1.635, 8.247], [3.561, 4.474, 5.181], [5.361, 0.924, 2.579], [4.393, 0.181, 5.101], [5.989, 3.41, 3.814], [1.323, 7.412, 2.394], [4.203, 7.506, 3.716], [5.645, 6.443, 7.09], [2.271, 5.907, 0.378], [6.011, 9.547, 7.534], [2.876, 2.138, 3.346], [6.913, 4.805, 0.875], [1.196, 2.486, 8.278], [4.411, 5.059, 1.924], [1.859, 4.691, 3.066], [7.916, 1.918, 1.467], [7.596, 1.741, 4.096], [2.173, 2.018, 5.643], [5.717, 8.51, 1.591], [1.919, 6.858, 4.758], [3.176, 9.706, 2.907], [2.712, 3.035, 0.876], [8.294, 6.022, 7.376], [9.427, 4.037, 0.18], [8.533, 8.951, 7.756], [9.415, 0.057, 3.085], [9.554, 6.615, 0.122], [2.657, 5.656, 7.565], [4.151, 2.336, 7.416], [0.236, 1.067, 0.503], [4.608, 4.881, 9.371], [1.464, 8.341, 9.444], [4.097, 7.818, 8.937], [5.287, 2.802, 1.114], [6.963, 7.471, 9.413], [3.397, 0.315, 0.291], [1.576, 9.38, 4.789], [6.533, 1.56, 6.265], [9.423, 7.379, 4.417], [6.858, 8.745, 4.086]], "Sc": [[4.285, 4.328, 7.137], [4.915, 5.363, 3.976]], "Si": [[7.124, 8.057, 0.912], [6.792, 2.892, 5.24], [5.386, 4.415, 0.722], [9.107, 1.08, 4.264]], "Ta": [[3.66, 1.578, 1.603], [9.121, 7.34, 8.351], [9.725, 2.388, 9.383], [5.19, 9.151, 3.387]]}}, "structure_relaxed_by_dft": {"cubic_cell_side_angstrom": 10.042, "positions_angstrom": {"Al": [[1.59, 6.075, 6.244], [0.729, 6.121, 3.613], [8.956, 0.524, 1.467], [9.421, 4.013, 4.414], [6.982, 5.54, 6.305], [3.384, 6.181, 9.09], [4.884, 0.717, 6.762], [6.574, 2.23, 2.46], [2.897, 9.2, 9.062], [2.149, 3.447, 4.473], [2.669, 4.61, 1.558], [7.702, 0.43, 7.175], [7.798, 7.243, 3.758], [1.093, 7.211, 0.674], [2.757, 0.707, 4.487], [5.724, 7.859, 8.16], [0.132, 8.654, 5.442], [8.575, 5.279, 1.215], [2.45, 8.179, 3.612], [2.449, 1.732, 7.354]], "O": [[9.107, 0.177, 5.662], [8.283, 9.177, 0.713], [8.112, 3.902, 5.519], [0.064, 2.428, 4.182], [6.765, 6.084, 4.598], [9.293, 5.11, 2.978], [5.955, 4.057, 6.201], [3.069, 0.078, 7.571], [7.762, 6.947, 1.981], [0.511, 7.454, 6.882], [0.739, 4.757, 5.308], [8.419, 1.644, 8.27], [3.52, 4.449, 5.189], [5.348, 0.928, 2.594], [4.406, 0.175, 5.094], [5.976, 3.394, 3.799], [1.296, 7.406, 2.397], [4.203, 7.527, 3.682], [5.651, 6.44, 7.123], [2.278, 5.899, 0.396], [6.006, 9.552, 7.541], [2.874, 2.136, 3.342], [6.901, 4.763, 0.909], [1.198, 2.502, 8.273], [4.412, 5.031, 1.956], [1.836, 4.682, 3.067], [7.917, 1.899, 1.441], [7.637, 1.797, 4.101], [2.169, 1.992, 5.647], [5.764, 8.548, 1.601], [1.942, 6.876, 4.749], [3.174, 9.728, 2.875], [2.724, 3.01, 0.884], [8.315, 6.083, 7.392], [9.435, 4.019, 0.224], [8.537, 8.965, 7.768], [9.441, 0.099, 3.08], [9.548, 6.591, 0.111], [2.663, 5.645, 7.569], [4.142, 2.324, 7.397], [0.254, 1.078, 0.474], [4.61, 4.869, 9.389], [1.401, 8.316, 9.423], [4.076, 7.813, 8.943], [5.28, 2.772, 1.108], [6.948, 7.481, 9.432], [3.376, 0.329, 0.25], [1.6, 9.381, 4.768], [6.528, 1.58, 6.262], [9.423, 7.385, 4.417], [6.861, 8.726, 4.099]], "Sc": [[4.282, 4.296, 7.136], [4.928, 5.284, 4.003]], "Si": [[7.157, 8.074, 0.909], [6.796, 2.899, 5.228], [5.374, 4.39, 0.74], [9.132, 1.11, 4.264]], "Ta": [[3.654, 1.545, 1.609], [9.184, 7.383, 8.336], [9.728, 2.401, 9.375], [5.214, 9.144, 3.38]]}}, "run_times": ["a learned potential's quench at 7 K/ps in LAMMPS, 4 melts to a run, 4 runs (397 to 398 atoms): 3,695 to 3,831 s each on 4 vCPUs (AMD EPYC).", "a learned potential's quench of 6 small cells in LAMMPS (81 atoms): 283 s on 4 vCPUs (AMD EPYC).", "r²SCAN relaxation, 6 runs (79 to 81 atoms): 31 to 58 s each on 16 vCPUs (Intel Xeon).", "r²SCAN single point, 6 runs (79 to 81 atoms): 10 to 15 s each on 16 vCPUs (Intel Xeon).", "HSE06 single point, 6 runs (79 to 81 atoms): 21 to 57 s each on 16 vCPUs (Intel Xeon)."]}